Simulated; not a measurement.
{"property": "binding of a point defect to a dislocation", "host": "W", "host_structure": "bcc", "dislocation": "1/2⟨111⟩ edge dislocation", "burgers_vector": "1/2⟨111⟩, 2.73 Å long", "line": "⟨112⟩", "glide_plane": "{110}", "defect": "interstitial W", "series": ["Interstitials at the 1/2⟨111⟩ edge dislocation in W, by defect", "Interstitial W at the dislocations of W, by dislocation", "Interstitial W at the 1/2⟨111⟩ edge dislocation in bcc elements, by host"], "definition": "The defect's energy in the perfect crystal less that at its best place found at the core, each over the same cell without it, so that a positive value means attraction. The defect is defined by the atoms added and removed, and may take any shape.", "cell": "A periodic cell of 609 atoms, 7.7 Å long along the line, has two straight dislocations of opposite sign. Each lies 24 Å from the nearest other, and the cell was strained to cancel its mean normal stresses across the line, which leaves shear stresses of up to 0.2 GPa. One dislocation takes the defect.", "method": "Plane-wave PAW DFT in our DFT code, at 0 K, with no vibrations or spin–orbit coupling. Every run has a cutoff of 330 eV (the middle of its fade, and below the program's default for many elements), with our DFT code's larger frozen core for W, and Gaussian smearing of 0.25 eV. PBEsol relaxed the structures, at its own lattice. The values in r²SCAN and RPBE are single points on those, scaled to each one's own volume. Each supercell's energy follows our DFT code's search for lower electronic states, magnetic ones included. The reference is a perfect supercell of 216 atoms with the same length along the line. Forces are under 0.02 eV/Å, with the atoms over 11 Å across the line from the defect held, on a 1×1×2 k-mesh that is shifted by a quarter step. Half-shifted meshes of 2×2×8 and 3×3×8 in the two cells, run from the same moments with no new search, change PBEsol's binding by +0.24 eV, which is added to each method's value. They also decide between places within 0.08 eV.", "search": "At the core the learned potential PET-MAD made 96 relaxations, from unlike hollows and other places and from random leaps. DFT relaxed 3 structures: the lowest of those. The perfect crystal was searched likewise, with 2 in DFT.", "known_errors": "This kind of calculation narrowly missed its check against measurements. r²SCAN gave 9 of 13 bindings within a factor of 1.5 (median error 18%), while H in Al, N in Fe, O in Ta and Ag in Al were 36 to 70% too weak. Differences between like cases had 13 of 16 signs right, but a median error of 53%, where 50% was allowed. That covers only the hosts Al, Fe, Ni, Cu, Ag, Ta and W. In a test with embedded-atom potentials, this cell bound a vacancy 6% more strongly in W and 2% more strongly in Fe than a cell over twice as wide. In 5 DFT repeats, a line at least half as long again changed the binding by 0.015 eV (3%) on average. In 11 random cases, a search twice as wide and from another seed changed none by over 0.03 eV (3%). On nine bindings in Al, Cu, Mo and W, eight of them in smaller cells, r²SCAN in VASP differed by 0.012 eV (2%) on average, and by at most 0.035 eV (9%). On 27 in Al, Nb and Ta it differed by 0.029 eV (4%) on average, and most for Fe, whose moments differed too: by 0.12 eV (14%) in Ta, and by 0.23 eV in Nb, where our DFT code found no binding. In 58 tests of r²SCAN, PBEsol and RPBE on small cells, these settings gave forces within 0.5% of those at 600 eV with the default cores.", "doubts": ["Some of these results are doubtful; see the notes after them."], "binding_energy_eV": {"PBEsol": 9.11, "r²SCAN": 9.47, "RPBE": 8.85}, "agreement": "All find attraction. They span 0.62 eV, or 7% of their mean size.", "by_place": {"about": "PBEsol's binding at each unlike place that it relaxed, on the relaxations' mesh, plus the finer meshes' change of the best place's binding. So the other rows can be 0.1 eV off.", "columns": ["x from the core's middle (Å)", "y", "the clean site's volume (% over the crystal's)", "nearest atoms", "binding (eV)"], "rows": [[-0.2, 1.6, 12.9, "a central W with 10 W at 2.42–3.06 Å", 9.11], [-0.8, 1.6, 7.5, "a central W with 10 W at 2.41–3.06 Å", 9.04]]}, "structures_in_PBEsol": {"about": "Of the main states. Atoms are given in Å from the middle of the defect, with z along the line, and at the core y normal to {110}. The crystal's nearest neighbours are 2.73 Å apart. An interstitial's clean site is the six nearest atoms of the clean cell.", "clean_core": {"atoms_unlike_the_crystal's_by_common_neighbour_analysis_in_7.73_ang_of_line": {"other": 12}}, "at_the_core": {"ang_from_the_core's_middle": 1.6, "side": "away from the extra half-plane (stretched)", "clean_site's_Voronoi_volume_percent_over_the_crystal's": 12.9, "nearest_atoms": "a central W with 10 W at 2.42–3.06 Å", "host_atoms_that_moved_over_0.3_bonds": 0, "moment_added_to_the_cell_muB": 0.0, "atoms": ["W -0.01 0.00 0.00", "W 2.42 0.00 -0.01", "W -2.43 0.03 0.01", "W 0.50 2.27 1.31", "W -0.57 2.27 -1.31", "W 0.85 -2.28 -1.29", "W -0.86 -2.27 1.29", "W 0.88 0.10 -2.65", "W -0.93 0.10 2.65", "W -1.68 -2.19 -1.31", "W 1.66 -2.20 1.31", "W 2.53 2.32 -1.31", "W -2.59 2.34 1.32", "W 2.87 0.15 2.65", "W -2.91 0.17 -2.64"]}, "in_the_perfect_crystal": {"nearest_atoms": "10 W at 1.04–3.05 Å from the defect's middle", "host_atoms_that_moved_over_0.3_bonds": 1, "moment_added_to_the_cell_muB": 0.0, "atoms": ["W -0.68 0.02 -0.78", "W 0.69 -0.02 1.00", "W 0.92 -2.28 -1.11", "W 0.93 2.29 -1.11", "W -0.92 2.28 1.34", "W -0.92 -2.29 1.33", "W 1.90 0.00 -2.14", "W -1.90 0.00 2.36", "W -3.04 0.00 0.06", "W 3.04 0.00 0.16", "W -1.89 -2.31 -1.25", "W -1.89 2.31 -1.24", "W -1.07 -0.01 -3.07", "W 1.89 2.31 1.47", "W 1.90 -2.31 1.47", "W 1.07 0.01 3.29"]}}, "notes_on_the_results": {"doubts": ["A self-interstitial's strain reaches much farther than those of the solutes on which the cells were tested. A dislocation with an edge component can absorb it as a step of climb, so the value is for one in each cell's length of line."]}, "run_times": ["PBEsol relaxation of the host alone in the dipole's cell, with a search for lower electronic states, in our DFT code (609 atoms): 160 s on one H200.", "a search of a defect's sites and shapes, with the learned potential PET-MAD, 2 runs (216 to 609 atoms): 452 to 578 s each on 16 vCPUs (AMD EPYC).", "PBEsol relaxation of the defect in the dipole's cell, with a search for lower electronic states, in our DFT code, 2 runs (610 atoms): 129 to 151 s each on one H100.", "PBEsol relaxation of the defect in the dipole's cell, with a search for lower electronic states, in our DFT code (610 atoms): 129 s on one H200.", "PBEsol single point of the host alone in the dipole's cell, on a finer mesh, in our DFT code (609 atoms): 91 s on one H200.", "PBEsol single point of the defect in the dipole's cell, on a finer mesh, in our DFT code, 2 runs (610 atoms): 86 to 90 s each on one H100.", "r²SCAN single point of the defect in the dipole's cell, with a search for lower electronic states, in our DFT code (610 atoms): 189 s on one H100.", "r²SCAN single point of the host alone in the dipole's cell, with a search for lower electronic states, in our DFT code (609 atoms): 192 s on one H200.", "RPBE single point of the defect in the dipole's cell, with a search for lower electronic states, in our DFT code (610 atoms): 106 s on one H100.", "RPBE single point of the host alone in the dipole's cell, with a search for lower electronic states, in our DFT code (609 atoms): 109 s on one H200.", "PBEsol relaxation of the host alone in the perfect supercell, with a search for lower electronic states, in our DFT code (216 atoms): 879 s on 8 vCPUs (AMD EPYC).", "PBEsol relaxation of the defect in the perfect supercell, with a search for lower electronic states, in our DFT code, 2 runs (217 atoms): 1,217 to 1,249 s each on 8 vCPUs (AMD EPYC).", "PBEsol single point of the host alone in the perfect supercell, on a finer mesh, in our DFT code (216 atoms): 26 s on one H200.", "PBEsol single point of the defect in the perfect supercell, on a finer mesh, in our DFT code (217 atoms): 30 s on one H200.", "r²SCAN single point of the defect in the perfect supercell, with a search for lower electronic states, in our DFT code (217 atoms): 1,874 s on 8 vCPUs (AMD EPYC).", "r²SCAN single point of the host alone in the perfect supercell, with a search for lower electronic states, in our DFT code (216 atoms): 1,447 s on 8 vCPUs (AMD EPYC).", "RPBE single point of the defect in the perfect supercell, with a search for lower electronic states, in our DFT code (217 atoms): 1,190 s on 8 vCPUs (AMD EPYC).", "RPBE single point of the host alone in the perfect supercell, with a search for lower electronic states, in our DFT code (216 atoms): 934 s on 8 vCPUs (AMD EPYC)."]}